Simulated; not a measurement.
{"reaction": "Ru(dmbd)(CO)3 + O → Ru(CH3C(CH2)C(CH2)CH2)(CO)3 + OH", "what": "Abstraction in the gas: O takes H from C.", "abbreviations": {"dmbd": "2,3-dimethylbutadiene, C6H10"}, "about": "One reaction of two uncharged molecules in the gas. The first is a precursor for atomic layer or chemical vapour deposition, a fragment of one or the product of its earlier exchanges, and the other a co-reactant, etchant, by-product or radical that it may meet. Such reactions run where doses overlap, and are only analogues of those on a surface. The reaction was listed by rule, so the same pair may react faster in another way, and its molecules may never have been made. Each is taken as a monomer, though some, such as BH3 and many of Al's, dimerise. Formulas show which atoms are joined, and no multiple bonds.", "method": {"program": "PySCF 2.15.1, in Gaussian basis sets with density fitting. Elements beyond Kr have scalar-relativistic core potentials, and lighter ones no relativity.", "search": "The learned potential OrbMol-v2 searched each molecule's shapes, conformers and spins. It sought the path from random guesses with the bonds half made, and by drawing the free molecules together, and followed each saddle down on both sides. Isomers of one complex are taken to interconvert freely.", "structures": "The lowest few forms of each molecule and the lowest path's saddles were relaxed in ωB97X-D3(BJ), in def2-TZVP with def2-SVP on C and H. So were that path's intermediates, and the reactants' complex and the deepest one where the potential binds them by over 34 kJ/mol, in one whole spin. That functional also gave the harmonic vibrations (by finite differences), the dipoles, the Mayer bond orders and the Hirshfeld charges, whose free atoms are spherical, spin-restricted Hartree–Fock ones.", "energies": "Single points on those structures in def2-TZVPD, with no counterpoise correction. ωB97M-V is the main method, and each molecule has the spin that is lowest in it. Open shells are unrestricted, and so is a singlet saddle, pair's complex or molecule with a partly filled d shell, where ωB97X-D3(BJ) finds that lower. Those states were tested for stability only in that functional, from which the others start. The d⁰ molecules of Cr, Ru and Os were tested too, unless a doubt says otherwise, but are taken as open shells only where all four functionals prefer that by 8 kJ/mol or more, since exact exchange favours it. Other singlet molecules are restricted and untested. r²SCAN has no exact exchange, and usually puts barriers too low. Spin–orbit coupling is left out, but for the levels of free O, OH and halogen atoms, which are from separate first-order PBE0 runs in our DFT code.", "thermal_terms": "Ideal gases at 1 bar, of rigid rotors with unscaled harmonic vibrations, each in one conformer. The entropy of modes under about 100 cm⁻¹ is damped by Grimme's formula. All the methods share these terms.", "rates": "Transition-state theory from the free reactants over each saddle, with Eckart's tunnelling. That is in series with their meeting, as hard spheres 5 Å across, and with the products' parting, by detailed balance with such a meeting (or for a single product, with its falling apart at kT/h). They're forward rates, in the limit of high pressure, with any complex in a steady state. An error of 10 kJ/mol changes one eightfold at 300 °C. The shared entropies' error can be tenfold too, and isn't in the spread."}, "known_errors": ["Against measurements on small molecules, ωB97M-V missed three of our five marks. Its reaction enthalpies are off by 7 kJ/mol on average (8%) in 27 cases with no transition metal, which passed, and by 20 (24%) in 14 with one, which missed. Its 16 rates of abstraction are off threefold on average, which passed. Its 12 other rates are off twentyfold, and their changes between like cases by 106%, which missed. The worst are its only two of transition metals: Ti(NMe2)4 with NH3 is ten million times too slow, for no known reason, and Fe(CO)4 with H2, which changes spin, 20,000 times too fast. Its 20 activation energies are off by 7 kJ/mol (42%), which missed. In that order CCSD(T), which lacks that Ti case, is off by 6%, 16%, elevenfold, eightfold and 21%. Four more cases have no calculated rate. Nearly all the rates are of silanes and germanes, and none is of Mo, W, Ru, Rh or Ir, nor of an exchange between centres, a silylation, an addition to an oxo or a transfer of O.", "In 47 random cases with a rate, most of them small, a separate search from other random starts gave one over ten times higher in 1 (2%), by 300,000 times, and over ten times lower in 2.", "DFT refines only the potential's lowest saddle for a stage, unless that fails. "], "molecules": {"Ru(dmbd)(CO)3": {"spin": "singlet", "reacting_bonds": ["C–H 1.10 Å, order 0.96"], "charges_e": ["Ru +0.29", "C -0.11"], "dipole_D": 2.75, "symmetry_number": 1}, "O": {"spin": "triplet", "dipole_D": 0.0, "symmetry_number": 1}, "Ru(CH3C(CH2)C(CH2)CH2)(CO)3": {"spin": "doublet", "charges_e": ["Ru +0.29"], "dipole_D": 2.31, "symmetry_number": 1}, "OH": {"spin": "doublet", "reacting_bonds": ["O–H 0.98 Å, order 0.99"], "charges_e": ["O -0.17"], "dipole_D": 1.75, "symmetry_number": 1}}, "reaction_enthalpy_at_298_K_kJ_mol": {"ωB97M-V": -39.2, "PW6B95-D3(BJ)": -43.6, "PBE0-D3(BJ)": -47.1, "r²SCAN-D4": -67.3, "range": "28.1 kJ/mol, 57% of their mean size", "signs": "agree"}, "of_which_zero_point_kJ_mol": -14.2, "reaction_entropy_at_298_K_J_mol_K": 29.5, "ωB97M-V_reaction_free_energy_at_1_bar_kJ_mol": {"100 °C": -50.3, "200 °C": -53.6, "300 °C": -57.0, "400 °C": -60.5}, "paths": [{"whole_spin": "triplet", "tries": 240, "path": "The lowest found. A lower one may exist.", "stages": [{"saddle_between": "the reactants' complex and the products' complex, by descents on the potential, whose saddle is like this one", "imaginary_mode_cm-1": "1879i", "enthalpy_over_the_free_reactants_at_298_K_kJ_mol": {"ωB97M-V": -67.3, "PW6B95-D3(BJ)": -82.6, "PBE0-D3(BJ)": -84.2, "r²SCAN-D4": -135.8, "range": "68.5 kJ/mol, 74% of their mean size", "signs": "agree"}, "of_which_zero_point_kJ_mol": -14.7, "entropy_at_298_K_J_mol_K": -120.6, "parting": ["C–H 1.27 Å, order 0.60"], "forming": ["O–H 1.23 Å, order 0.43"], "other_bonds_between_the_two": ["Ru–O 1.99 Å, order 0.85"], "charge_on_the_first_reactants_atoms_e": 0.36, "spin_on_them": 1.39, "structure_Å": "Ru 0.00 0.00 0.00; C -2.41 -0.93 -3.06; H -2.87 -1.82 -2.64; H -3.03 -0.30 -3.71; C -1.12 -0.58 -2.81; C -0.55 0.67 -3.35; H -1.25 1.27 -3.94; H -0.33 1.35 -2.29; H 0.43 0.57 -3.83; C -0.25 -1.41 -1.94; C 1.08 -1.06 -1.68; H 1.76 -1.82 -1.29; H 1.55 -0.23 -2.21; C -0.73 -2.81 -1.60; H -1.69 -2.82 -1.06; H -0.86 -3.38 -2.53; H 0.01 -3.34 -0.98; C 1.71 0.50 0.71; O 2.72 0.81 1.12; C -0.10 -1.58 1.07; O -0.16 -2.52 1.72; C -1.11 0.99 1.25; O -1.69 1.64 1.99; O -0.14 1.64 -1.12"}], "lowest_complexes_found": [{"what": "the products' complex", "enthalpy_over_the_free_reactants_at_298_K_kJ_mol": {"ωB97M-V": -154.5, "PW6B95-D3(BJ)": -156.7, "PBE0-D3(BJ)": -155.3, "r²SCAN-D4": -199.6, "range": "45.1 kJ/mol, 27% of their mean size", "signs": "agree"}, "entropy_at_298_K_J_mol_K": -98.8, "parting": ["C–H 3.61 Å, order 0.00"], "forming": ["O–H 0.96 Å, order 0.97"], "other_bonds_between_the_two": ["Ru–O 2.02 Å, order 0.82"], "charge_on_the_first_reactants_atoms_e": 0.43, "spin_on_them": 1.93}, {"what": "the reactants' complex", "enthalpy_over_the_free_reactants_at_298_K_kJ_mol": {"ωB97M-V": -95.6, "PW6B95-D3(BJ)": -104.3, "PBE0-D3(BJ)": -97.4, "r²SCAN-D4": -141.8, "range": "46.2 kJ/mol, 42% of their mean size", "signs": "agree"}, "entropy_at_298_K_J_mol_K": -101.0, "parting": ["C–H 1.10 Å, order 0.94"], "forming": ["O–H 2.13 Å, order 0.02"], "other_bonds_between_the_two": ["Ru–O 1.89 Å, order 1.10"], "charge_on_the_first_reactants_atoms_e": 0.31, "spin_on_them": 1.02}]}], "rates": {"°C": [100, 200, 300, 400], "log10_rate_constant_cm3_per_molecule_and_s": {"ωB97M-V": [-9.2, -9.2, -9.2, -9.1], "PW6B95-D3(BJ)": [-9.2, -9.2, -9.2, -9.1], "PBE0-D3(BJ)": [-9.2, -9.2, -9.2, -9.1], "r²SCAN-D4": [-9.2, -9.2, -9.2, -9.1], "range": [0.0, 0.0, 0.0, 0.0]}, "ωB97M-V_log10_chance_per_collision": [0.0, 0.0, 0.0, 0.0], "ωB97M-V_limited_at_300_°C_by": "the reactants' meeting, so this is only a ceiling, and the need to line up can make the real rate far lower", "ωB97M-V_tunnelling_factor_at_the_highest_saddle": [1.0, 1.0, 1.0, 1.0]}, "doubts": ["Some of these results are doubtful; see the notes after them."], "notes_on_the_results": {"doubts": ["Its highest saddle lies below the free reactants in electronic energy, where transition-state theory overstates the rate. No barrier was sought on the way into the complex before it.", "At 100 °C and 1 bar a complex's free energy in ωB97M-V is 67 kJ/mol under both the free reactants' and the products'. So once collisions have cooled it the pair can be held there, and the products may come far more slowly than this rate, which counts only free reactants."]}, "run_times": ["search over shapes, conformers and spins, with the learned potential OrbMol-v2, 3 runs (2 to 23 atoms): 9 to 163 s each on 4 vCPUs (AMD EPYC, Intel Xeon).", "ωB97X-D3(BJ) relaxations and vibrations, and single points in four functionals, in PySCF, 2 runs (22 to 23 atoms): 2,639 to 2,676 s each on 16 vCPUs (AMD EPYC, Intel Xeon).", "ωB97X-D3(BJ) relaxations and vibrations, and single points in four functionals, in PySCF, 2 runs (1 to 2 atoms): 5 to 7 s each on 4 vCPUs (AMD EPYC).", "search for a reaction's path, with the learned potential OrbMol-v2, 2 runs (24 atoms): 896 to 935 s each on 16 vCPUs (Intel Xeon).", "ωB97X-D3(BJ) saddle search and vibrations, and single points in four functionals, in PySCF (24 atoms): 5,557 s on 16 vCPUs (Intel Xeon).", "ωB97X-D3(BJ) relaxation of a complex, its vibrations, and single points in four functionals, in PySCF, 2 runs (24 atoms): 6,792 to 10,552 s each on 16 vCPUs (AMD EPYC)."]}